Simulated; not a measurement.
{"material": "Pnma SrCaGe(100) on Fm-3m SrS(100)", "family": "junctions of semiconductors and insulators", "design": {"substrate": "SrS", "film": "SrCaGe", "fit": 1}, "method": "One abrupt interface between two stoichiometric slabs in vacuum, at 0 K, with the film strained to the substrate. Indices are on the axes of each space group's standard setting. Each crystal was relaxed beforehand in r²SCAN+rVV10 in VASP. The learned potential PET-MAD ranked its faces and endings, and with D3 chose the arrangement, and but for magnetic metals and some other magnets set the film's thinning and inner displacements and each slab's far face, which DFT holds as they are. r²SCAN+rVV10 in our DFT code (PAW, 480 eV, dipole correction) relaxed up to 6 Å on each side of the interface, and the same atoms of each slab alone, for up to three pairs of endings. The values are those of the pair with the highest work of separation less the cost of its two cuts, which is the potential's less what the bare slabs gain in DFT. Band edges are those of the unstrained bulk crystals in HSE06, plus any spin–orbit shift from r²SCAN in VASP, lined up by the atoms' potentials in each slab's middle, and followed to the interface along any field there.", "check_against_measurements": {"summary": "The valence offsets were compared with published measurements on 103 pairs, whatever face was measured, and the conduction offsets on 40, many of them derived from measured gaps. They were 0.91 and 0.93 eV off (root mean square). Half of the valence offsets were within 0.38 eV, but 19 missed by over 1 eV, and the worst by 3.9 eV. Sorted afterwards, those with a face that is said to be made neutral by a partly filled plane, or with a warning of a field, did no better than predicting no change, and those with a gap of over 6 eV were about 1.2 eV off. The work and the dipole are unchecked. About a fifth of the library was added after this comparison: most of its magnets, ordered alloys and semimetals, every crystal of over 24 atoms, and those with Pr, Nd or a noble gas.", "properties": {"valence offset": {"bar": "missed, with a mean error in a change of 0.92 eV, against a bar of 0.35 and 1.76 for predicting no change", "least_change_taken_as_resolved": "0.95 eV"}, "conduction offset": {"bar": "missed, with a mean error in a change of 0.70 eV, against a bar of 0.35 and 1.42 for predicting no change", "least_change_taken_as_resolved": "0.95 eV"}}}, "known_limit": "Our DFT code often warns that a k-mesh, which is shifted off Γ, lacks the crystal's symmetry. For 107 bulk crystals with that warning, the HSE06 gaps were within 0.1 eV of VASP's. Its effect on the slabs is untested.", "warnings": ["Nothing tests how far the two crystals would react in time, or whether this interface could be grown. Other faces, endings or oxygen contents can give very different values."], "caution": "Some of these results are doubtful; see the notes after them.", "substrate": {"formula": "SrS", "space_group": "Fm-3m", "lattice_lengths_A": [6.025, 6.025, 6.025], "face": "(100)", "cells_in_the_ending": 1, "outer_planes_before_relaxing": "SrS, SrS at 3.0 Å", "on_the_relaxed_bare_face": "each element's outermost atom lies at a depth of 0.0 Å for S and 0.1 Å for Sr", "hse06_gap_eV": 3.42, "r2scan_rvv10_gap_without_spin_orbit_coupling_eV": 2.86, "spin_orbit_coupling_included": true, "bare_ionisation_energy_eV": 5.22, "bare_electron_affinity_eV": 1.8}, "film": {"formula": "SrCaGe", "space_group": "Pnma", "lattice_lengths_A": [8.089, 4.923, 9.116], "face": "(100)", "cells_in_the_ending": 1, "outer_planes_before_relaxing": "Sr, Ca at 1.0 Å, Ge₂ at 1.8 Å, Ca at 2.7 Å", "on_the_relaxed_bare_face": "each element's outermost atom lies at a depth of 0.0 Å for Sr, 0.6 Å for Ca and 1.3 Å for Ge", "note": "The lattice lengths are the unstrained crystal's, and the bare levels the strained film's.", "hse06_gap_eV": 0.86, "r2scan_rvv10_gap_without_spin_orbit_coupling_eV": 0.73, "spin_orbit_coupling_included": true, "bare_ionisation_energy_eV": 2.48, "bare_electron_affinity_eV": 1.62}, "fit": "2 cells of SrCaGe(100) on 5 of SrS(100), with [010] along [01-3], in 90.7 Å² and 132 atoms; the film is strained by +4.5% and −3.2% in the plane and −0.2% along its normal", "values": {"valence_offset_eV": 2.98, "conduction_offset_eV": 0.42, "work_of_separation_J_per_m2": 0.66, "shortest_distance_across_A": 2.79, "interface_dipole_eV": 0.24, "alignment": "staggered (type II), with the lower conduction edge in SrS and the higher valence edge in SrCaGe"}, "standard_errors": {}, "definitions": {"valence_offset_eV": "The film's valence edge less the substrate's.", "conduction_offset_eV": "The film's conduction edge less the substrate's.", "work_of_separation_J_per_m2": "The energy to part the interface into two relaxed slabs, with the film still strained.", "shortest_distance_across_A": "The shortest distance between an atom of the substrate and one of the film.", "interface_dipole_eV": "How far joining raises the film's levels against the substrate's, from where a common vacuum level puts them."}, "search": ["the learned potential PET-MAD, with D3's dispersion, relaxed 32 placings, and has a work of separation of 0.69 J/m² for this one", "SrS ends, before relaxing and in one cell of its face, in SrS, SrS at 3.0 Å", "SrCaGe ends, before relaxing and in one cell of its face, in Sr, Ca at 1.0 Å, Ge₂ at 1.8 Å, Ca at 2.7 Å"], "other_endings": [], "bonding": "shortest distance across 2.79 Å (Ca–S, the film's atom first); contacts within 1.17 times their covalent radii and 0.7 Å of both atoms' shortest: Ca–S 2.2 per nm² at 2.79–2.94 Å, Sr–S 2.2 per nm² at 2.89–2.91 Å", "structure": {"cell_A": [[4.26, 8.521, 0.0], [-8.521, 4.26, 0.0], [0.0, 0.0, 56.0]], "symbols": "Sr S Sr S Sr S Sr S Sr S Sr S Sr S Sr S Sr S Sr S Sr S Sr S Sr S Sr S Sr S Sr S Sr S Sr S Sr S Sr S Sr S Sr S Sr S Sr S Sr S Sr S Sr S Sr S Sr S Sr S Sr Ca Ge Ge Ca Sr Sr Ca Ge Ge Ca Sr Sr Ca Ge Ge Ca Sr Sr Ca Ge Ge Ca Sr Sr Ca Ge Ge Ca Sr Sr Ca Ge Ge Ca Sr Sr Ca Ge Ge Ca Sr Sr Ca Ge Ge Ca Sr Sr Ca Ge Ge Ca Sr Sr Ca Ge Ge Ca Sr Sr Ca Ge Ge Ca Sr Sr Ca Ge Ge Ca Sr", "substrate_atoms": 60, "positions_from_the_learned_potential_A": [[-2.13, 6.39, 7.62], [-4.26, 8.52, 7.58], [-4.26, 4.26, 10.56], [-2.13, 6.39, 10.58], [-2.13, 6.39, 13.58], [-4.26, 4.26, 13.58], [-4.26, 4.26, 16.6], [-2.13, 6.39, 16.6], [-2.14, 6.38, 19.59], [-4.27, 4.25, 19.67], [-4.18, 4.3, 22.73], [-2.06, 6.36, 22.57], [-2.13, 10.65, 7.62], [-8.52, 4.26, 7.58], [-4.26, 8.52, 10.56], [-2.13, 10.65, 10.58], [-2.13, 10.65, 13.58], [-4.26, 8.52, 13.58], [-4.26, 8.52, 16.6], [-2.13, 10.65, 16.6], [-2.15, 10.67, 19.59], [-4.27, 8.51, 19.71], [-4.24, 8.43, 22.72], [-2.17, 10.66, 22.67], [-6.39, 6.39, 7.62], [0.0, 4.26, 7.58], [-8.52, 4.26, 10.56], [-6.39, 6.39, 10.58], [-6.39, 6.39, 13.58], [0.0, 0.0, 13.58], [0.0, 0.0, 16.6], [-6.39, 6.39, 16.6], [-6.37, 6.36, 19.61], [-0.0, 0.01, 19.65], [4.21, 8.49, 22.65], [-6.4, 6.33, 22.77], [2.13, 6.39, 7.62], [0.0, 8.52, 7.58], [0.0, 4.26, 10.56], [2.13, 6.39, 10.58], [2.13, 6.39, 13.58], [-0.0, 4.26, 13.58], [-0.0, 4.26, 16.6], [2.13, 6.39, 16.6], [2.15, 6.4, 19.55], [0.03, 4.25, 19.59], [0.08, 4.3, 22.46], [2.11, 6.41, 22.53], [-2.13, 2.13, 7.62], [-4.26, 4.26, 7.58], [0.0, 8.52, 10.56], [-2.13, 2.13, 10.58], [-2.13, 2.13, 13.58], [-0.0, 8.52, 13.58], [-0.0, 8.52, 16.6], [-2.13, 2.13, 16.6], [-2.13, 2.14, 19.56], [-0.01, 8.53, 19.6], [-0.1, 8.56, 22.49], [-2.11, 2.15, 22.55], [-1.35, 10.91, 48.42], [3.75, 8.36, 47.79], [-4.06, 9.6, 47.18], [1.24, 9.61, 46.64], [-1.26, 8.21, 46.02], [1.92, 6.61, 45.06], [-2.47, 11.48, 44.68], [0.83, 9.82, 43.61], [-1.79, 8.47, 42.96], [3.53, 8.47, 42.72], [-4.51, 9.84, 42.02], [0.69, 7.22, 41.0], [-1.3, 10.9, 40.65], [3.89, 8.29, 39.63], [-4.14, 9.65, 38.92], [1.18, 9.65, 38.69], [-1.43, 8.29, 37.98], [1.9, 6.64, 36.96], [-2.51, 11.49, 36.61], [0.82, 9.84, 35.6], [-1.79, 8.47, 34.89], [3.53, 8.47, 34.65], [-4.51, 9.84, 33.94], [0.69, 7.22, 32.93], [-1.3, 10.9, 32.58], [3.89, 8.29, 31.56], [-4.14, 9.65, 30.85], [1.18, 9.65, 30.62], [-1.42, 8.25, 29.92], [1.82, 6.6, 28.94], [-2.58, 11.58, 28.66], [0.77, 9.81, 27.61], [-1.59, 8.39, 26.89], [3.82, 8.45, 26.48], [-2.15, 10.79, 25.44], [1.48, 6.81, 25.33], [-3.48, 6.65, 48.42], [1.62, 4.1, 47.79], [-6.19, 5.34, 47.18], [-0.89, 5.35, 46.64], [-3.39, 3.95, 46.02], [-0.21, 2.35, 45.06], [-4.6, 7.22, 44.68], [-1.3, 5.56, 43.61], [-3.92, 4.21, 42.96], [1.4, 4.21, 42.72], [-6.64, 5.58, 42.02], [-1.44, 2.96, 41.0], [-3.43, 6.64, 40.65], [1.76, 4.03, 39.63], [-6.27, 5.39, 38.92], [-0.95, 5.39, 38.69], [-3.56, 4.03, 37.98], [-0.23, 2.38, 36.96], [-4.64, 7.22, 36.61], [-1.31, 5.58, 35.6], [-3.92, 4.21, 34.89], [1.4, 4.21, 34.65], [-6.64, 5.58, 33.94], [-1.44, 2.96, 32.93], [-3.43, 6.64, 32.58], [1.76, 4.03, 31.56], [-6.27, 5.39, 30.85], [-0.95, 5.39, 30.62], [-3.59, 4.12, 29.84], [-0.17, 2.36, 28.94], [-4.58, 7.67, 28.15], [-1.5, 5.57, 27.37], [-4.13, 4.09, 26.63], [1.12, 4.17, 26.66], [-6.48, 5.86, 25.65], [-1.46, 2.69, 25.31]], "relaxed_positions_A": [[-2.13, 6.39, 7.62], [-4.26, 8.52, 7.58], [-4.26, 4.26, 10.56], [-2.13, 6.39, 10.58], [-2.13, 6.39, 13.58], [-4.26, 4.26, 13.58], [-4.26, 4.26, 16.6], [-2.13, 6.39, 16.6], [-2.14, 6.38, 19.6], [-4.26, 4.25, 19.64], [-4.16, 4.3, 22.73], [-2.06, 6.37, 22.54], [-2.13, 10.65, 7.62], [-8.52, 4.26, 7.58], [-4.26, 8.52, 10.56], [-2.13, 10.65, 10.58], [-2.13, 10.65, 13.58], [-4.26, 8.52, 13.58], [-4.26, 8.52, 16.6], [-2.13, 10.65, 16.6], [-2.14, 10.66, 19.61], [-4.26, 8.52, 19.68], [-4.23, 8.44, 22.77], [-2.15, 10.67, 22.64], [-6.39, 6.39, 7.62], [0.0, 4.26, 7.58], [-8.52, 4.26, 10.56], [-6.39, 6.39, 10.58], [-6.39, 6.39, 13.58], [0.0, 0.0, 13.58], [0.0, 0.0, 16.6], [-6.39, 6.39, 16.6], [-6.36, 6.37, 19.64], [0.0, 0.01, 19.61], [4.22, 8.5, 22.64], [-6.38, 6.32, 22.71], [2.13, 6.39, 7.62], [0.0, 8.52, 7.58], [0.0, 4.26, 10.56], [2.13, 6.39, 10.58], [2.13, 6.39, 13.58], [0.0, 4.26, 13.58], [0.0, 4.26, 16.6], [2.13, 6.39, 16.6], [2.15, 6.4, 19.57], [0.03, 4.25, 19.57], [0.09, 4.31, 22.5], [2.12, 6.41, 22.52], [-2.13, 2.13, 7.62], [-4.26, 4.26, 7.58], [0.0, 8.52, 10.56], [-2.13, 2.13, 10.58], [-2.13, 2.13, 13.58], [0.0, 8.52, 13.58], [0.0, 8.52, 16.6], [-2.13, 2.13, 16.6], [-2.13, 2.14, 19.57], [-0.0, 8.54, 19.59], [-0.09, 8.57, 22.53], [-2.1, 2.15, 22.53], [-1.36, 10.9, 48.42], [3.74, 8.35, 47.79], [-4.07, 9.59, 47.18], [1.23, 9.6, 46.64], [-1.28, 8.2, 46.02], [1.91, 6.6, 45.06], [-2.48, 11.47, 44.67], [0.82, 9.81, 43.61], [-1.8, 8.46, 42.96], [3.52, 8.46, 42.72], [-4.52, 9.83, 42.02], [0.67, 7.22, 41.0], [-1.31, 10.89, 40.65], [3.88, 8.28, 39.63], [-4.16, 9.64, 38.92], [1.17, 9.64, 38.69], [-1.44, 8.28, 37.98], [1.89, 6.63, 36.96], [-2.52, 11.48, 36.61], [0.81, 9.83, 35.6], [-1.8, 8.46, 34.89], [3.52, 8.46, 34.65], [-4.52, 9.83, 33.94], [0.67, 7.22, 32.93], [-1.31, 10.89, 32.58], [3.88, 8.28, 31.56], [-4.16, 9.64, 30.85], [1.17, 9.64, 30.62], [-1.46, 8.25, 29.89], [1.78, 6.59, 28.96], [-2.61, 11.58, 28.65], [0.73, 9.82, 27.62], [-1.61, 8.39, 26.85], [3.86, 8.44, 26.42], [-2.18, 10.81, 25.43], [1.51, 6.8, 25.34], [-3.49, 6.64, 48.42], [1.61, 4.09, 47.79], [-6.2, 5.33, 47.18], [-0.9, 5.34, 46.64], [-3.41, 3.94, 46.02], [-0.22, 2.34, 45.06], [-4.61, 7.21, 44.67], [-1.31, 5.55, 43.61], [-3.93, 4.2, 42.96], [1.39, 4.2, 42.72], [-6.65, 5.57, 42.02], [-1.46, 2.95, 41.0], [-3.44, 6.63, 40.65], [1.75, 4.02, 39.63], [-6.29, 5.38, 38.92], [-0.96, 5.38, 38.69], [-3.57, 4.02, 37.98], [-0.24, 2.37, 36.96], [-4.65, 7.22, 36.61], [-1.32, 5.57, 35.6], [-3.93, 4.2, 34.89], [1.39, 4.2, 34.65], [-6.65, 5.57, 33.94], [-1.46, 2.95, 32.93], [-3.44, 6.63, 32.58], [1.75, 4.02, 31.56], [-6.29, 5.38, 30.85], [-0.96, 5.38, 30.62], [-3.61, 4.13, 29.82], [-0.17, 2.36, 28.95], [-4.61, 7.67, 28.11], [-1.52, 5.57, 27.31], [-4.14, 4.1, 26.62], [1.08, 4.15, 26.62], [-6.46, 5.86, 25.61], [-1.48, 2.64, 25.32]], "largest_force_eV_per_A": 0.019}, "notes_on_the_results": {"warnings": ["The joined cell has rearranged, moving an atom of Ca in SrCaGe by 2.6 Å, and another search could end elsewhere."]}, "run_times": ["structure search with the learned potential PET-MAD and D3 (132 atoms): 125 s on 16 vCPUs (AMD EPYC).", "r²SCAN+rVV10 potentials and edges of a bulk crystal in our DFT code, 2 runs (2 to 12 atoms): 4 to 16 s each on 16 vCPUs (AMD EPYC).", "HSE06 band edges of a bulk crystal in our DFT code, 2 runs (2 to 12 atoms): 4 to 9 s each on 16 vCPUs (AMD EPYC).", "r²SCAN+rVV10 relaxation of a slab in our DFT code, 3 runs (60 to 132 atoms): 93 to 524 s each on 16 vCPUs (Intel Xeon).", "r²SCAN+rVV10 single point of a slab in our DFT code, 3 runs (60 to 132 atoms): 38 to 132 s each on 16 vCPUs (Intel Xeon)."]}